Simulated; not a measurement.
{"formula": "Pt2As2O7", "space_group": "Fd-3m", "property": "effective masses", "method": {"name": "r²SCAN without spin–orbit coupling or phonons, as the bare bands' conductivity masses, averaged over each edge's carriers at 300 K", "program": "The DFT code and BoltzTraP2 26.3.1", "known_error": "In our tests against HSE06 with spin–orbit coupling, r²SCAN's mean masses were 8% off for the electrons of 12 semiconductors and 13% off for the holes of nine, which were mostly too light."}, "notes": ["The distance to the next band is the least at one k-point, among the states within 0.1 eV of the edge.", "Spin–orbit coupling on its heavy atoms can change the masses markedly.", "Spin–orbit coupling splits a degenerate valence top, and in our tests on nine cubic crystals made the holes' density-of-states mass 1.8 times lighter.", "The remaining notes are on the crystal's structure and ground state.", "In our tests on compounds of Rh, Ir, Pd, Pt or Au with oxygen or a halogen, the gap in r²SCAN was typically 30 to 50% narrower than HSE06's, which may itself be too wide.", "With spin–orbit coupling a gap in r²SCAN is usually too narrow, so it needn't be nearer the real one than the gap without."], "values": {"electron_mass_mₑ": 1.1, "electron_density_of_states_mass_mₑ": 3.0, "effective_density_of_conduction_states_at_300_K_per_cm3": 1.3e+20, "conduction_bottom_at": "L", "distance_to_the_next_conduction_band_eV": 0.0, "hole_mass_mₑ": 1.4, "hole_density_of_states_mass_mₑ": 2.9, "effective_density_of_valence_states_at_300_K_per_cm3": 1.2e+20, "valence_top_at": "Γ", "distance_to_the_next_valence_band_eV": 0.0}, "structure": {"origin_choice": 2, "cell": {"a": 9.995}, "sites": [["Pt", "16c", 0, 0, 0], ["As", "16d", 0.5, 0.5, 0.5], ["O", "8b", 0.375, 0.375, 0.375], ["O", "48f", 0.3411, 0.125, 0.125]], "relaxed_in": "r²SCAN", "starting_structure": "a guess, made by putting other elements into another crystal's structure, and relaxing or resizing it with learned potentials"}, "ground_state": {"method": "r²SCAN", "program": "dft", "energy_above_hull_meV_per_atom": 286, "magnetic_order": "none"}, "notes_on_the_results": {"notes": ["Three bands meet at the valence top, to within 5 meV."]}, "run_times": {"this_property": ["r²SCAN single point with band energies, 2 runs (22 atoms, 4×4×4 k-mesh): 12 s (bands at 11 k-points) and 14 s (bands at 16 k-points) on 4 vCPUs (AMD EPYC).", "r²SCAN single point with band energies, 4 runs (22 atoms, 4×4×4 k-mesh): from 13 s (bands at 96 k-points) to 25 s (bands at 320 k-points) on 16 vCPUs (AMD EPYC), summing to 74 s.", "BoltzTraP2, band interpolation and Boltzmann transport (22 atoms, 7 bands, 299 irreducible k-points): 13 s on 4 vCPUs (AMD EPYC).", "Together these used 22 vCPU-minutes."]}}